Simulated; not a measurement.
{"reaction": "Hf(CH3)2Cp2 + SiH3OH → Hf(OSiH3)(CH3)2Cp + CpH", "site": "SiH3OH stands for a lone silanol, in its smallest model. The surface is silica.", "what": "Exchange. It breaks Hf–C and H–O, and makes Hf–O and H–C.", "abbreviations": {"CpH": "cyclopentadiene, C5H6", "Cp": "cyclopentadienyl, C5H5"}, "about": "In area-selective deposition, unwanted growth often starts at a few sites or flaws of the surface that should stay bare. This is one first reaction at such a site, of a precursor, a fragment of one, an inhibitor, a co-reactant or a by-product. The second reactant is a small molecule that stands for one site of a surface, and its other groups only cap the bonds that would go on into the solid. It's free in the gas, so it lacks the solid's stiffness, crowding and neighbouring sites, and a cap that bends round and binds can set a value or a trend. Each molecule is taken as a monomer, though some dimerise, as many of Al's do. The entropies and rates are those of two free molecules, so they don't give a chance of sticking to a surface. The reaction was listed by rule, so the same pair may react faster in another way, and its molecules may never have been made. A complex may be held by a cap, and needn't be the lowest. Formulas show which atoms were joined at the start, and no multiple bonds.", "method": {"program": "PySCF 2.15.1, in Gaussian basis sets with density fitting. Elements beyond Kr have scalar-relativistic core potentials, and lighter ones no relativity.", "search": "The learned potential OrbMol-v2 searched each molecule's shapes, conformers and spins. It sought the path from random guesses with the bonds half made, and by drawing the free molecules together, and followed each saddle down on both sides. Isomers of one complex are taken to interconvert freely.", "structures": "The lowest few forms of each molecule and the lowest path's saddles were relaxed in ωB97X-D3(BJ), in def2-TZVP with def2-SVP on C and H. So were that path's intermediates, and the reactants' complex and the deepest one where the potential binds them by over 34 kJ/mol, in one whole spin. That functional also gave the harmonic vibrations (by finite differences), the dipoles, the Mayer bond orders and the Hirshfeld charges, whose free atoms are spherical, spin-restricted Hartree–Fock ones.", "energies": "Single points on those structures in def2-TZVPD, with no counterpoise correction. ωB97M-V is the main method, and each molecule has the spin that is lowest in it. Open shells are unrestricted, and so is a singlet saddle, pair's complex or molecule with a partly filled d shell, where ωB97X-D3(BJ) finds that lower. Those states were tested for stability only in that functional, from which the others start. The d⁰ molecules of Cr, Ru and Os were tested too, unless a doubt says otherwise, but are taken as open shells only where all four functionals prefer that by 8 kJ/mol or more, since exact exchange favours it. Other singlet molecules are restricted and untested. r²SCAN has no exact exchange, and usually puts barriers too low. Spin–orbit coupling is left out, but for the levels of free O, OH and halogen atoms, which are from separate first-order PBE0 runs in our DFT code.", "thermal_terms": "Ideal gases at 1 bar, of rigid rotors with unscaled harmonic vibrations, each in one conformer. The entropy of modes under about 100 cm⁻¹ is damped by Grimme's formula. All the methods share these terms.", "rates": "Transition-state theory from the free reactants over each saddle, with Eckart's tunnelling. That is in series with their meeting, as hard spheres 5 Å across, and with the products' parting, by detailed balance with such a meeting (or for a single product, with its falling apart at kT/h). They're forward rates, in the limit of high pressure, with any complex in a steady state. An error of 10 kJ/mol changes one eightfold at 300 °C. The shared entropies' error can be tenfold too, and isn't in the spread."}, "known_errors": ["Against measurements on small molecules, ωB97M-V missed three of our five marks. Its reaction enthalpies are off by 7 kJ/mol on average (8%) in 27 cases with no transition metal, which passed, and by 20 (24%) in 14 with one, which missed. Its 16 rates of abstraction are off threefold on average, which passed. Its 12 other rates are off twentyfold, and their changes between like cases by 106%, which missed. The worst are its only two of transition metals: Ti(NMe2)4 with NH3 is ten million times too slow, for no known reason, and Fe(CO)4 with H2, which changes spin, 20,000 times too fast. Its 20 activation energies are off by 7 kJ/mol (42%), which missed. In that order CCSD(T), which lacks that Ti case, is off by 6%, 16%, elevenfold, eightfold and 21%. Four more cases have no calculated rate. Nearly all the rates are of silanes and germanes, and none is of Mo, W, Ru, Rh or Ir, nor of an exchange between centres, a silylation, an addition to an oxo or a transfer of O.", "In 47 random cases with a rate, most of them small, a separate search from other random starts gave one over ten times higher in 1 (2%), by 300,000 times, and over ten times lower in 2.", "DFT refines only the potential's lowest saddle for a stage, unless that fails. ", "No site's model was checked against a measurement on a surface. So a small difference between two sites may be chance."], "molecules": {"Hf(CH3)2Cp2": {"spin": "singlet", "reacting_bonds": ["Hf–C 2.50 Å, order 0.35; summed over that group's 5 donor atoms, 1.67"], "charges_e": ["Hf +0.53"], "dipole_D": 1.9, "symmetry_number": 2}, "SiH3OH": {"spin": "singlet", "reacting_bonds": ["H–O 0.96 Å, order 0.94"], "dipole_D": 1.35, "symmetry_number": 1}, "Hf(OSiH3)(CH3)2Cp": {"spin": "singlet", "reacting_bonds": ["Hf–O 1.95 Å, order 0.97"], "charges_e": ["Hf +0.69"], "dipole_D": 1.68, "symmetry_number": 1}, "CpH": {"spin": "singlet", "reacting_bonds": ["H–C 1.11 Å, order 0.92"], "dipole_D": 0.49, "symmetry_number": 2}}, "reaction_enthalpy_at_298_K_kJ_mol": {"ωB97M-V": -5.0, "PW6B95-D3(BJ)": 2.7, "PBE0-D3(BJ)": -4.6, "r²SCAN-D4": -13.6, "range": "16.3 kJ/mol, of values near zero", "signs": "differ"}, "of_which_zero_point_kJ_mol": -7.2, "reaction_entropy_at_298_K_J_mol_K": 40.8, "ωB97M-V_reaction_free_energy_at_1_bar_kJ_mol": {"100 °C": -19.4, "200 °C": -22.1, "300 °C": -24.5, "400 °C": -26.7}, "paths": [{"whole_spin": "singlet", "tries": 176, "path": "The lowest found. A lower one may exist.", "stages": [{"saddle_between": "the reactants' complex and the products' complex, by descents on the potential, whose saddle is like this one", "imaginary_mode_cm-1": "1220i", "enthalpy_over_the_free_reactants_at_298_K_kJ_mol": {"ωB97M-V": 68.1, "PW6B95-D3(BJ)": 74.2, "PBE0-D3(BJ)": 60.4, "r²SCAN-D4": 49.1, "range": "25.1 kJ/mol, 40% of their mean size", "signs": "agree"}, "of_which_zero_point_kJ_mol": -10.0, "entropy_at_298_K_J_mol_K": -173.8, "parting": ["Hf–C 2.63 Å, order 0.36; summed over that group's 5 donor atoms, 0.68", "H–O 1.25 Å, order 0.35"], "forming": ["Hf–O 2.12 Å, order 0.54", "H–C 1.38 Å, order 0.50"], "charge_on_the_first_reactants_atoms_e": 0.06, "structure_Å": "Hf 0.00 0.00 0.00; C -0.28 -1.04 1.98; H 0.70 -1.22 2.45; H -0.82 -2.01 1.98; H -0.83 -0.37 2.67; C 1.06 1.63 1.11; H 0.31 2.19 1.71; H 1.77 1.18 1.84; H 1.63 2.37 0.53; C -2.64 -0.59 -1.70; H -2.31 -1.04 -2.63; C -3.32 0.67 -1.58; H -3.82 1.19 -2.40; C -3.61 0.85 -0.17; H -4.14 1.71 0.25; C -3.01 -0.16 0.54; H -3.00 -0.28 1.62; C -2.37 -1.06 -0.41; H -1.92 -2.02 -0.16; C 1.44 -2.01 -0.42; H 1.39 -2.84 0.28; C 2.31 -0.90 -0.34; H 3.03 -0.71 0.45; C 2.04 -0.05 -1.45; H 2.52 0.91 -1.65; C 1.00 -0.63 -2.21; H 0.55 -0.21 -3.10; C 0.62 -1.85 -1.57; H -0.15 -2.53 -1.91; O -0.93 1.59 -1.05; H -2.09 1.27 -1.41; Si -0.46 3.15 -1.34; H 0.93 3.17 -1.86; H -1.38 3.70 -2.38; H -0.55 3.99 -0.12"}]}], "rates": {"°C": [100, 200, 300, 400], "log10_rate_constant_cm3_per_molecule_and_s": {"ωB97M-V": [-24.6, -22.7, -21.4, -20.4], "PW6B95-D3(BJ)": [-25.5, -23.4, -21.9, -20.9], "PBE0-D3(BJ)": [-23.6, -21.8, -20.7, -19.8], "r²SCAN-D4": [-22.0, -20.6, -19.6, -18.9], "range": [3.5, 2.8, 2.3, 2.0]}, "ωB97M-V_log10_chance_per_collision": [-15.2, -13.3, -12.0, -11.0], "ωB97M-V_limited_at_300_°C_by": "a saddle", "ωB97M-V_tunnelling_factor_at_the_highest_saddle": [3.0, 1.9, 1.5, 1.4]}, "doubts": ["Some of these results are doubtful; see the notes after them."], "notes_on_the_results": {"doubts": ["On the potential the singlet saddle's descent towards the reactants stops in a strained form, about 48 kJ/mol over them. The way between the two wasn't sought, so the barrier may be higher."]}, "run_times": ["search over shapes, conformers and spins, with the learned potential OrbMol-v2 (29 atoms): 193 s on 16 vCPUs (AMD EPYC).", "ωB97X-D3(BJ) relaxations and vibrations, and single points in four functionals, in PySCF, 2 runs (24 to 29 atoms): 2,580 to 4,411 s each on 8 vCPUs (AMD EPYC).", "search over shapes, conformers and spins, with the learned potential OrbMol-v2, 3 runs (6 to 24 atoms): 14 to 130 s each on 4 vCPUs (AMD EPYC).", "ωB97X-D3(BJ) relaxations and vibrations, and single points in four functionals, in PySCF, 2 runs (6 to 11 atoms): 55 to 154 s each on 4 vCPUs (AMD EPYC).", "search for a reaction's path, with the learned potential OrbMol-v2, 2 runs (35 atoms): 2,113 to 2,445 s each on 16 vCPUs (AMD EPYC).", "ωB97X-D3(BJ) saddle search and vibrations, and single points in four functionals, in PySCF (35 atoms): 5,284 s on 16 vCPUs (AMD EPYC)."]}